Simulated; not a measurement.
{"series": "The ideal strength of diamond-cubic Si in shear on (1 1 1) along [1 1 -2], by its share of Sn on Si sites", "what_changes": "the guest's share, in an ordered cell", "about": "These values are gathered from the members' own records, and the series may have further members that aren't given here. A pair of members is compared in the methods that have both. The methods disagree on it if two put it in opposite orders, each by more than any stated margin, and it's otherwise too close to tell if one is within that margin. Signs are counted likewise. A percentage is null where the mean size is within the margin. Agreement between methods doesn't show that they're right.", "quantities": [{"quantity": "the peak stress, in GPa", "methods_and_checks": ["The ideal strength is the first peak of the true stress against the engineering strain, along a path that keeps the cell's periodicity and the symmetry that the load leaves. It is an upper bound for a crystal with no defects, and real ones usually fail far below it. But where a guest's first peak comes at under 65% of the strain of the pure host's, its path is followed on, and a clearly higher peak is given in its place, unless the cell keeps a strain of over 5% along the load, or a change in energy of over 0.2 eV, once it's unloaded from there. Each functional followed its own path in VASP 6.6.1 (a patched build), but any value of HSE06's is an estimate from a single point. Earlier instabilities were tested only in the pure host. Values of this sort haven't been checked against measurements."], "members": [{"member": "1 of 32 Si sites", "note": "HSE06's estimate is rough, since on its coarser k-mesh the same estimate of r²SCAN's own stress is 13% off. ", "r2SCAN": 8.7, "PBEsol": 6.3, "RPBE": 7.28, "HSE06": 9.08}, {"member": "1 of 16 Si sites", "r2SCAN": 8.23, "PBEsol": 5.93, "RPBE": 6.85, "HSE06": 8.45}, {"member": "1 of 8 Si sites", "note": "HSE06's estimate is rough, since on its coarser k-mesh the same estimate of r²SCAN's own stress is 12% off. ", "r2SCAN": 7.39, "PBEsol": 5.34, "RPBE": 6.18, "HSE06": 7.64}], "agreement": {"margin": 0.2, "all methods": {"on_each_member's_sign": {"agree": 3, "disagree": 0}, "on_each_pair's_order": {"agree": 3, "disagree": 0}}, "PBEsol against r2SCAN": {"on_each_member's_sign": {"agree": 3, "disagree": 0}, "on_each_pair's_order": {"agree": 3, "disagree": 0}, "mean_difference": -2.25, "mean_absolute_difference_as_percent_of_the_mean_size": 27.8, "mean_absolute_difference_in_changes_between_members_as_percent_of_their_mean_size": 26.7}, "RPBE against r2SCAN": {"on_each_member's_sign": {"agree": 3, "disagree": 0}, "on_each_pair's_order": {"agree": 3, "disagree": 0}, "mean_difference": -1.34, "mean_absolute_difference_as_percent_of_the_mean_size": 16.5, "mean_absolute_difference_in_changes_between_members_as_percent_of_their_mean_size": 16.0}, "HSE06 against r2SCAN": {"on_each_member's_sign": {"agree": 3, "disagree": 0}, "on_each_pair's_order": {"agree": 3, "disagree": 0}, "mean_difference": 0.283, "mean_absolute_difference_as_percent_of_the_mean_size": 3.5, "mean_absolute_difference_in_changes_between_members_as_percent_of_their_mean_size": 12.2}}}, {"quantity": "the peak stress's change from the pure host's, in per cent", "methods_and_checks": ["The ideal strength is the first peak of the true stress against the engineering strain, along a path that keeps the cell's periodicity and the symmetry that the load leaves. It is an upper bound for a crystal with no defects, and real ones usually fail far below it. But where a guest's first peak comes at under 65% of the strain of the pure host's, its path is followed on, and a clearly higher peak is given in its place, unless the cell keeps a strain of over 5% along the load, or a change in energy of over 0.2 eV, once it's unloaded from there. Each functional followed its own path in VASP 6.6.1 (a patched build), but any value of HSE06's is an estimate from a single point. Earlier instabilities were tested only in the pure host. Values of this sort haven't been checked against measurements."], "members": [{"member": "1 of 32 Si sites", "note": "HSE06's estimate is rough, since on its coarser k-mesh the same estimate of r²SCAN's own stress is 13% off. ", "r2SCAN": -8.0, "PBEsol": -5.9, "RPBE": -6.7}, {"member": "1 of 16 Si sites", "PBEsol": -11.5, "RPBE": -12.2}, {"member": "1 of 8 Si sites", "note": "HSE06's estimate is rough, since on its coarser k-mesh the same estimate of r²SCAN's own stress is 12% off. ", "r2SCAN": -21.9, "PBEsol": -20.3, "RPBE": -20.8}]}]}